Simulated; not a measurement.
{"material": "Cmcm HfSi₂(001) on Pnma ScAlO₃(001)", "family": "metals on semiconductors and insulators", "design": {"substrate": "ScAlO3", "film": "HfSi2", "fit": 1}, "method": "One abrupt interface between two stoichiometric slabs in vacuum, at 0 K, with the film strained to the substrate. Indices are on the axes of each space group's standard setting. Each crystal was relaxed beforehand in r²SCAN+rVV10 in VASP. The learned potential PET-MAD ranked its faces and endings, and with D3 chose the arrangement, and but for magnetic metals and some other magnets set the film's thinning and inner displacements and each slab's far face, which DFT holds as they are. r²SCAN+rVV10 in our DFT code (PAW, 480 eV, dipole correction) relaxed up to 6 Å on each side of the interface, and the same atoms of each slab alone, for up to three pairs of endings. The values are those of the pair with the highest work of separation less the cost of its two cuts, which is the potential's less what the bare slabs gain in DFT. Band edges are those of the unstrained bulk crystals in HSE06, plus any spin–orbit shift from r²SCAN in VASP, lined up by the atoms' potentials in each slab's middle, and followed to the interface along any field there.", "check_against_measurements": {"summary": "The barriers were compared with published measurements on 249 pairs, whatever face was measured and with a pair's two barriers related by its measured gap, and were 0.45 eV off for electrons and 0.53 for holes (root mean square), with the largest misses on wide gaps. Their differences between two substrates under one metal beat predicting none, though for electrons only narrowly without the gaps of over 5 eV, but those between two metals on one substrate didn't: they were 0.44 eV off against 0.38, though 70% of those measured at 0.2 eV or more had the right sign. The works were compared with those of 62 pairs, mostly from liquid drops on ceramics or glass and then raised by 28% (the median by which the solid metals' calculated surface energies exceed their liquids' measured surface tensions), and were 0.76 J/m² too high on average, most of all on nitrides, SiC and diamond, and their differences were worse than predicting none (1.04 against 0.54 J/m²). The dipole is unchecked. Where two metals' barriers were calculated to differ by 0.65 eV or more, the measured difference was typically a third of that, so a ranking of metals is the calculation's, and may not hold in real contacts. The 25 electron barriers that were calculated at 0.6 eV or less, with 1.5 eV or more for holes, were 0.5 eV too low on average. About a fifth of the library was added after this comparison: most of its magnets, ordered alloys and semimetals, every crystal of over 24 atoms, and those with Pr, Nd or a noble gas. Eleven electron barriers with those metals, seven of them Cr's, were then 0.77 eV off, or 0.43 without Cr on BN, which was 2.2 eV too low. Three more were stopped unfinished.", "properties": {"electron barrier": {"bar": "missed, with an error in a change of substrate of 0.63 eV, against a bar of 0.40 and 1.31 for predicting no change", "least_change_taken_as_resolved": "0.65 eV"}, "hole barrier": {"bar": "missed, with an error in a change of substrate of 0.80 eV, against a bar of 0.40 and 1.71 for predicting no change", "least_change_taken_as_resolved": "0.8 eV"}}, "failed": {"a barrier's change between two metals on one substrate": "an error of 0.44 eV, against a bar of 0.40 and 0.38 for predicting no change", "work of separation": "an error in a change of 1.04 J/m², against a bar of 0.45 and 0.54 for predicting no change"}}, "known_limit": "Against measurements of liquid metals on crystals with a gap, this method's works of separation did worse than predicting no change. They are those of ideal, clean faces, and can be many times the measured ones, above all on diamond, SiC and nitrides.", "warnings": ["Nothing tests how far the two crystals would react in time, or whether this interface could be grown. Other faces, endings or oxygen contents can give very different values."], "caution": "Some of these results are doubtful; see the notes after them.", "substrate": {"formula": "ScAlO3", "space_group": "Pnma", "lattice_lengths_A": [5.224, 7.183, 4.926], "face": "(001)", "cells_in_the_ending": 1, "outer_planes_before_relaxing": "O₂, O at 0.4 Å, Sc₂Al₂ at 0.9 Å, O at 1.5 Å", "on_the_relaxed_bare_face": "each element's outermost atom lies at a depth of 0.0 Å for O, 0.5 Å for Sc and 0.8 Å for Al", "hse06_gap_eV": 6.54, "r2scan_rvv10_gap_without_spin_orbit_coupling_eV": 5.15, "spin_orbit_coupling_included": false, "bare_ionisation_energy_eV": 7.72, "bare_electron_affinity_eV": 1.19}, "film": {"formula": "HfSi2", "space_group": "Cmcm", "lattice_lengths_A": [3.649, 14.542, 3.638], "face": "(001)", "cells_in_the_ending": 1, "outer_planes_before_relaxing": "HfSi₂, HfSi₂ at 1.8 Å", "on_the_relaxed_bare_face": "each element's outermost atom lies at a depth of 0.0 Å for Si and 0.2 Å for Hf", "note": "The lattice lengths are the unstrained crystal's, and the bare levels the strained film's.", "bare_work_function_eV": 4.31}, "fit": "3 cells of HfSi₂(001) on 2 of ScAlO₃(001), with [3-10] along [110], in 75.0 Å² and 223 atoms; the film is strained by −1.2% and −4.6% in the plane and +2.3% along its normal", "values": {"electron_barrier_eV": 2.09, "hole_barrier_eV": 4.45, "work_of_separation_J_per_m2": 1.22, "shortest_distance_across_A": 1.75, "interface_dipole_eV": 1.04}, "standard_errors": {}, "definitions": {"electron_barrier_eV": "The substrate's conduction edge less the Fermi level.", "hole_barrier_eV": "The Fermi level less the substrate's valence edge.", "work_of_separation_J_per_m2": "The energy to part the interface into two relaxed slabs, with the film still strained.", "shortest_distance_across_A": "The shortest distance between an atom of the substrate and one of the film.", "interface_dipole_eV": "How far joining raises the film's levels against the substrate's, from where a common vacuum level puts them."}, "search": ["the learned potential PET-MAD, with D3's dispersion, relaxed 32 placings, and has a work of separation of 1.66 J/m² for this one", "ScAlO₃ ends, before relaxing and in one cell of its face, in O₂, O at 0.4 Å, Sc₂Al₂ at 0.9 Å, O at 1.5 Å", "HfSi₂ ends, before relaxing and in one cell of its face, in HfSi₂, HfSi₂ at 1.8 Å"], "other_endings": [], "bonding": "shortest distance across 1.75 Å (Si–O, the film's atom first); contacts within 1.17 times their covalent radii and 0.7 Å of both atoms' shortest: Si–O 2.7 per nm² at 1.75–1.81 Å, Hf–O 5.3 per nm² at 2.15–2.42 Å, Si–Al 1.3 per nm² at 2.50 Å, Si–Sc 4.0 per nm² at 2.72–3.08 Å", "structure": {"cell_A": [[5.224, 7.183, 0.0], [-5.224, 7.183, 0.0], [0.0, 0.0, 46.08]], "symbols": "O O O Sc Al Al Sc O O O O O O Sc Al Al Sc O O O O O O Sc Al Al Sc O O O O O O Sc Al Al Sc O O O O O O Sc Al Al Sc O O O O O O Sc Al Al Sc O O O O O O Sc Al Al Sc O O O O O O Sc Al Al Sc O O O O O O Sc Al Al Sc O O O O O O Sc Al Al Sc O O O O O O Sc Al Al Sc O O O O O O Sc Al Al Sc O O O O O O Sc Al Al Sc O O O O O O Sc Al Al Sc O O O O O O Sc Al Al Sc O O O O O O Sc Al Al Sc O O O Hf Si Si Hf Si Si Hf Si Si Hf Si Si Hf Si Si Hf Si Si Hf Si Si Hf Si Si Hf Si Si Hf Si Si Hf Si Si Hf Si Si Hf Si Si Hf Si Si Hf Si Si Hf Si Si Hf Si Si Hf Si Si Hf Si Si Hf Si Si Hf Si Si", "substrate_atoms": 160, "positions_from_the_learned_potential_A": [[0.85, 3.78, 6.98], [0.85, 7.0, 6.98], [-2.78, 8.98, 7.29], [-0.11, 12.57, 7.66], [-2.73, 7.22, 7.84], [2.49, 3.55, 7.84], [0.34, 1.79, 7.72], [2.97, 5.39, 7.85], [-1.07, 10.34, 8.73], [-1.07, 7.62, 8.73], [1.63, 3.23, 9.42], [-3.6, 7.55, 9.42], [0.25, 5.39, 9.66], [-2.24, 8.98, 10.12], [5.21, 7.19, 10.25], [-0.02, 3.58, 10.25], [2.22, 5.39, 10.43], [-0.23, 8.98, 10.85], [-1.58, 11.24, 11.21], [3.64, 6.72, 11.21], [1.02, 4.05, 11.79], [1.02, 6.72, 11.79], [-2.84, 8.98, 12.14], [-0.36, 12.57, 12.62], [-2.61, 7.18, 12.73], [2.61, 3.59, 12.73], [0.36, 1.8, 12.83], [2.84, 5.39, 13.31], [-1.02, 10.34, 13.67], [-1.02, 7.62, 13.67], [1.59, 3.16, 14.25], [-3.63, 7.62, 14.25], [0.22, 5.39, 14.6], [-2.25, 8.98, 15.08], [0.0, 0.0, 15.19], [0.0, 3.59, 15.19], [2.25, 5.39, 15.29], [-0.22, 8.98, 15.77], [-1.59, 11.21, 16.13], [3.63, 6.75, 16.13], [1.02, 4.03, 16.71], [1.02, 6.75, 16.71], [-2.84, 8.98, 17.07], [-0.36, 12.57, 17.55], [-2.61, 7.18, 17.65], [2.61, 3.59, 17.65], [0.36, 1.8, 17.76], [2.84, 5.39, 18.24], [-1.02, 10.34, 18.59], [-1.02, 7.62, 18.59], [1.59, 3.16, 19.17], [-3.63, 7.62, 19.17], [0.22, 5.39, 19.53], [-2.25, 8.98, 20.01], [0.0, 0.0, 20.11], [0.0, 3.59, 20.11], [2.25, 5.39, 20.22], [-0.22, 8.98, 20.7], [-1.61, 11.19, 21.07], [3.65, 6.71, 21.1], [1.0, 4.02, 21.66], [1.02, 6.74, 21.65], [-2.85, 8.98, 22.15], [-0.33, 12.54, 22.55], [-2.64, 7.14, 22.55], [2.58, 3.63, 22.53], [0.27, 1.79, 22.68], [2.86, 5.34, 23.21], [-0.95, 10.35, 23.52], [-0.96, 7.63, 23.55], [1.49, 3.2, 24.19], [-3.69, 7.59, 24.19], [0.21, 5.39, 24.53], [-2.23, 9.0, 24.57], [5.14, 7.14, 25.1], [-0.19, 3.64, 25.05], [2.35, 5.01, 25.2], [0.62, 9.0, 25.88], [-1.67, 10.5, 25.92], [3.6, 6.54, 25.88], [0.85, 10.96, 6.98], [-4.38, 7.0, 6.98], [2.44, 8.98, 7.29], [-0.11, 5.39, 7.66], [2.49, 7.22, 7.84], [2.49, 10.73, 7.84], [0.34, 8.98, 7.72], [-2.25, 5.39, 7.85], [-1.07, 3.15, 8.73], [4.16, 7.62, 8.73], [1.63, 10.42, 9.42], [1.63, 7.55, 9.42], [0.25, 12.57, 9.66], [2.98, 8.98, 10.12], [-0.02, 7.19, 10.25], [-0.02, 10.77, 10.25], [-3.0, 5.39, 10.43], [-0.23, 1.8, 10.85], [-1.58, 4.05, 11.21], [-1.58, 6.72, 11.21], [1.02, 11.23, 11.79], [-4.21, 6.72, 11.79], [2.39, 8.98, 12.14], [-0.36, 5.39, 12.62], [2.61, 7.18, 12.73], [-2.61, 3.59, 12.73], [0.36, 8.98, 12.83], [-2.39, 5.39, 13.31], [-1.02, 3.16, 13.67], [4.21, 7.62, 13.67], [1.59, 10.34, 14.25], [1.59, 7.62, 14.25], [0.22, 12.57, 14.6], [2.98, 8.98, 15.08], [0.0, 7.18, 15.19], [0.0, 10.77, 15.19], [-2.98, 5.39, 15.29], [-0.22, 1.8, 15.77], [-1.59, 4.03, 16.13], [-1.59, 6.75, 16.13], [1.02, 11.21, 16.71], [-4.21, 6.75, 16.71], [2.39, 8.98, 17.07], [-0.36, 5.39, 17.55], [2.61, 7.18, 17.65], [-2.61, 3.59, 17.65], [0.36, 8.98, 17.76], [-2.39, 5.39, 18.24], [-1.02, 3.16, 18.59], [4.21, 7.62, 18.59], [1.59, 10.34, 19.17], [1.59, 7.62, 19.17], [0.22, 12.57, 19.53], [2.98, 8.98, 20.01], [0.0, 7.18, 20.11], [0.0, 10.77, 20.11], [-2.98, 5.39, 20.22], [-0.22, 1.8, 20.7], [-1.58, 4.06, 21.11], [-1.61, 6.77, 21.08], [1.02, 11.22, 21.65], [-4.22, 6.75, 21.67], [2.42, 8.97, 21.99], [-0.36, 5.41, 22.49], [2.63, 7.15, 22.6], [-2.62, 3.62, 22.61], [0.42, 8.97, 22.63], [-2.37, 5.43, 23.24], [-1.08, 3.14, 23.55], [4.22, 7.56, 23.55], [1.58, 10.31, 24.06], [1.59, 7.59, 24.07], [0.36, 12.51, 24.7], [2.75, 8.95, 25.04], [0.1, 7.24, 25.13], [0.09, 10.71, 25.13], [-2.76, 5.88, 25.28], [-0.43, 1.84, 25.7], [-1.68, 4.27, 26.01], [-1.63, 7.6, 25.99], [1.34, 9.07, 38.85], [-3.88, 6.95, 39.1], [-2.14, 3.99, 38.87], [-2.14, 6.06, 37.12], [3.08, 8.26, 37.1], [1.34, 11.13, 37.12], [1.34, 9.08, 35.23], [-3.89, 6.78, 35.23], [-2.14, 3.99, 35.22], [-2.15, 6.04, 33.38], [3.08, 8.31, 33.38], [1.34, 11.13, 33.38], [1.31, 9.05, 31.54], [-3.87, 6.82, 31.5], [-2.14, 3.98, 31.54], [-2.16, 6.01, 29.65], [3.06, 8.27, 29.71], [1.34, 11.12, 29.78], [1.32, 9.07, 27.91], [-3.96, 6.8, 27.67], [-2.17, 3.98, 27.72], [-0.4, 1.89, 38.85], [-0.4, 6.95, 39.1], [1.34, 3.99, 38.87], [1.34, 6.06, 37.12], [-3.89, 8.26, 37.1], [-0.4, 3.95, 37.12], [-0.4, 1.89, 35.23], [-0.4, 6.78, 35.23], [1.34, 3.99, 35.22], [1.34, 6.04, 33.38], [-3.89, 8.31, 33.38], [-0.4, 3.95, 33.38], [-0.39, 1.88, 31.51], [-0.43, 6.83, 31.52], [1.34, 3.96, 31.54], [1.38, 6.04, 29.79], [-3.81, 8.27, 29.58], [-0.42, 3.94, 29.6], [-0.43, 1.82, 27.86], [0.9, 6.19, 27.28], [1.29, 3.94, 27.89], [-2.14, 9.07, 38.85], [3.08, 6.95, 39.1], [-0.4, 11.18, 38.87], [-0.4, 13.25, 37.12], [-0.4, 8.26, 37.1], [-2.14, 11.13, 37.12], [-2.15, 9.08, 35.23], [3.08, 6.78, 35.23], [-0.4, 11.17, 35.22], [-0.4, 13.22, 33.38], [-0.4, 8.31, 33.38], [-2.15, 11.13, 33.38], [-2.13, 9.07, 31.52], [3.1, 6.83, 31.56], [-0.4, 11.17, 31.54], [-0.43, 13.28, 29.69], [-0.44, 8.15, 29.56], [-2.11, 11.1, 29.58], [-2.03, 9.07, 27.69], [3.15, 6.91, 27.53], [-0.17, 11.29, 28.0]], "relaxed_positions_A": [[0.85, 3.78, 6.98], [0.85, 7.0, 6.98], [-2.78, 8.98, 7.29], [-0.11, 12.57, 7.66], [-2.73, 7.22, 7.84], [2.49, 3.55, 7.84], [0.34, 1.79, 7.72], [2.97, 5.39, 7.85], [-1.07, 10.34, 8.73], [-1.07, 7.62, 8.73], [1.63, 3.23, 9.42], [-3.6, 7.55, 9.42], [0.25, 5.39, 9.66], [-2.24, 8.98, 10.12], [5.21, 7.19, 10.25], [-0.02, 3.58, 10.25], [2.22, 5.39, 10.43], [-0.23, 8.98, 10.85], [-1.58, 11.24, 11.21], [3.64, 6.72, 11.21], [1.02, 4.05, 11.79], [1.02, 6.72, 11.79], [-2.84, 8.98, 12.14], [-0.36, 12.57, 12.62], [-2.61, 7.18, 12.73], [2.61, 3.59, 12.73], [0.36, 1.8, 12.83], [2.84, 5.39, 13.31], [-1.02, 10.34, 13.67], [-1.02, 7.62, 13.67], [1.59, 3.16, 14.25], [-3.63, 7.62, 14.25], [0.22, 5.39, 14.6], [-2.25, 8.98, 15.08], [0.0, 0.0, 15.19], [0.0, 3.59, 15.19], [2.25, 5.39, 15.29], [-0.22, 8.98, 15.77], [-1.59, 11.21, 16.13], [3.63, 6.75, 16.13], [1.02, 4.03, 16.71], [1.02, 6.75, 16.71], [-2.84, 8.98, 17.07], [-0.36, 12.57, 17.55], [-2.61, 7.18, 17.65], [2.61, 3.59, 17.65], [0.36, 1.8, 17.76], [2.84, 5.39, 18.24], [-1.02, 10.34, 18.59], [-1.02, 7.62, 18.59], [1.59, 3.16, 19.17], [-3.63, 7.62, 19.17], [0.22, 5.39, 19.53], [-2.25, 8.98, 20.01], [0.0, 0.0, 20.11], [0.0, 3.59, 20.11], [2.25, 5.39, 20.22], [-0.22, 8.98, 20.7], [-1.61, 11.18, 21.03], [3.63, 6.72, 21.05], [1.02, 4.03, 21.64], [1.03, 6.73, 21.63], [-2.84, 8.98, 22.09], [-0.3, 12.55, 22.57], [-2.63, 7.15, 22.55], [2.6, 3.63, 22.53], [0.3, 1.81, 22.68], [2.88, 5.35, 23.18], [-0.94, 10.35, 23.48], [-0.96, 7.63, 23.52], [1.51, 3.2, 24.15], [-3.67, 7.6, 24.15], [0.2, 5.38, 24.52], [-2.21, 9.02, 24.59], [5.15, 7.17, 25.04], [-0.2, 3.62, 25.03], [2.37, 5.03, 25.21], [0.58, 9.0, 25.84], [-1.65, 10.53, 25.87], [3.63, 6.61, 25.8], [0.85, 10.96, 6.98], [-4.38, 7.0, 6.98], [2.44, 8.98, 7.29], [-0.11, 5.39, 7.66], [2.49, 7.22, 7.84], [2.49, 10.73, 7.84], [0.34, 8.98, 7.72], [-2.25, 5.39, 7.85], [-1.07, 3.15, 8.73], [4.16, 7.62, 8.73], [1.63, 10.42, 9.42], [1.63, 7.55, 9.42], [0.25, 12.57, 9.66], [2.98, 8.98, 10.12], [-0.02, 7.19, 10.25], [-0.02, 10.77, 10.25], [-3.0, 5.39, 10.43], [-0.23, 1.8, 10.85], [-1.58, 4.05, 11.21], [-1.58, 6.72, 11.21], [1.02, 11.23, 11.79], [-4.21, 6.72, 11.79], [2.39, 8.98, 12.14], [-0.36, 5.39, 12.62], [2.61, 7.18, 12.73], [-2.61, 3.59, 12.73], [0.36, 8.98, 12.83], [-2.39, 5.39, 13.31], [-1.02, 3.16, 13.67], [4.21, 7.62, 13.67], [1.59, 10.34, 14.25], [1.59, 7.62, 14.25], [0.22, 12.57, 14.6], [2.98, 8.98, 15.08], [0.0, 7.18, 15.19], [0.0, 10.77, 15.19], [-2.98, 5.39, 15.29], [-0.22, 1.8, 15.77], [-1.59, 4.03, 16.13], [-1.59, 6.75, 16.13], [1.02, 11.21, 16.71], [-4.21, 6.75, 16.71], [2.39, 8.98, 17.07], [-0.36, 5.39, 17.55], [2.61, 7.18, 17.65], [-2.61, 3.59, 17.65], [0.36, 8.98, 17.76], [-2.39, 5.39, 18.24], [-1.02, 3.16, 18.59], [4.21, 7.62, 18.59], [1.59, 10.34, 19.17], [1.59, 7.62, 19.17], [0.22, 12.57, 19.53], [2.98, 8.98, 20.01], [0.0, 7.18, 20.11], [0.0, 10.77, 20.11], [-2.98, 5.39, 20.22], [-0.22, 1.8, 20.7], [-1.59, 4.06, 21.07], [-1.61, 6.77, 21.05], [1.03, 11.23, 21.63], [-4.2, 6.73, 21.63], [2.42, 8.97, 21.96], [-0.35, 5.4, 22.52], [2.65, 7.15, 22.59], [-2.6, 3.62, 22.61], [0.44, 8.96, 22.65], [-2.36, 5.43, 23.23], [-1.03, 3.19, 23.49], [4.28, 7.53, 23.46], [1.58, 10.29, 24.03], [1.6, 7.58, 24.04], [0.37, 12.52, 24.64], [2.7, 8.93, 25.13], [0.09, 7.22, 25.13], [0.1, 10.72, 25.1], [-2.76, 5.88, 25.33], [-0.43, 1.83, 25.65], [-1.72, 4.19, 25.98], [-1.64, 7.59, 25.98], [1.21, 9.05, 38.88], [-4.01, 6.93, 39.12], [-2.26, 3.97, 38.9], [-2.27, 6.05, 37.14], [2.96, 8.24, 37.12], [1.22, 11.12, 37.14], [1.21, 9.06, 35.25], [-4.01, 6.76, 35.26], [-2.27, 3.97, 35.24], [-2.27, 6.02, 33.41], [2.95, 8.29, 33.41], [1.21, 11.11, 33.41], [1.19, 9.02, 31.56], [-3.99, 6.8, 31.53], [-2.25, 3.96, 31.54], [-2.29, 6.01, 29.66], [2.95, 8.23, 29.69], [1.24, 11.08, 29.75], [1.23, 9.03, 27.88], [-4.02, 6.8, 27.68], [-2.29, 3.98, 27.68], [-0.53, 1.87, 38.88], [-0.52, 6.93, 39.12], [1.22, 3.97, 38.9], [1.21, 6.05, 37.14], [-4.01, 8.24, 37.12], [-0.53, 3.93, 37.14], [-0.53, 1.87, 35.25], [-0.53, 6.76, 35.26], [1.22, 3.97, 35.24], [1.21, 6.02, 33.41], [-4.01, 8.29, 33.41], [-0.53, 3.93, 33.41], [-0.51, 1.85, 31.52], [-0.56, 6.81, 31.55], [1.23, 3.96, 31.52], [1.22, 6.04, 29.81], [-3.94, 8.27, 29.6], [-0.56, 3.93, 29.58], [-0.52, 1.85, 27.85], [0.97, 6.2, 27.23], [1.21, 3.95, 27.85], [-2.27, 9.05, 38.88], [2.96, 6.93, 39.12], [-0.52, 11.16, 38.9], [-0.53, 13.23, 37.14], [-0.53, 8.24, 37.12], [-2.27, 11.12, 37.14], [-2.27, 9.06, 35.25], [2.96, 6.76, 35.26], [-0.53, 11.16, 35.24], [-0.53, 13.21, 33.41], [-0.53, 8.29, 33.41], [-2.27, 11.11, 33.41], [-2.26, 9.05, 31.51], [2.98, 6.81, 31.57], [-0.52, 11.16, 31.53], [-0.52, 13.26, 29.67], [-0.55, 8.13, 29.58], [-2.23, 11.12, 29.58], [-2.14, 9.04, 27.71], [3.16, 6.85, 27.48], [-0.31, 11.25, 27.96]], "largest_force_eV_per_A": 0.041}, "notes_on_the_results": {"warnings": ["The joined cell has rearranged, moving an atom of Si in HfSi₂ by 1.7 Å, and another search could end elsewhere."]}, "run_times": ["structure search with the learned potential PET-MAD and D3 (223 atoms): 440 s on 16 vCPUs (Intel Xeon).", "r²SCAN+rVV10 potentials and edges of a bulk crystal in our DFT code (20 atoms): 5 s on 16 vCPUs (AMD EPYC).", "HSE06 band edges of a bulk crystal in our DFT code (20 atoms): 11 s on 16 vCPUs (AMD EPYC).", "r²SCAN+rVV10 relaxation of a slab in our DFT code, 3 runs (63 to 223 atoms): 74 to 985 s each on 16 vCPUs (Intel Xeon).", "r²SCAN+rVV10 single point of a slab in our DFT code, 3 runs (63 to 223 atoms): 102 to 1,290 s each on 16 vCPUs (Intel Xeon)."]}